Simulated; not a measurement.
{"property": "how strain changes a point defect's energies", "host": "wurtzite GaN", "formula": "GaN", "defect": "Ca on a site of Ga paired with S on a site of N", "symbol": "Ca_Ga–S_N", "method": "Plane-wave PAW DFT, in a supercell of 300 sites with one k-point at Γ, Gaussian smearing of 0.01 eV and no symmetry, at 0 K and without vibrations, dispersion or spin–orbit coupling. Each charge starts from its own lowest site, structure and spin, which a search of many sites, rebonded shapes and random moves had found in r²SCAN and HSE06, without strain and with an older build. HSE06 relaxed the atoms to 0.005 eV/Å without strain, and to 0.01 at each strain of the series. DD-r²SCAN and r²SCAN each moved the atoms again, without strain. Each method has its own lattice and elastic constants, and its cutoff's middle is 510 eV in HSE06, 570 eV in DD-r²SCAN and 570 eV in r²SCAN. DD-r²SCAN is a dielectric-dependent global hybrid on r²SCAN, whose 18.4% of exact exchange is the inverse of r²SCAN's optical permittivity. G₀W₀ gives only the slope of the host's gap, on r²SCAN's orbitals and lattice and among 6×6×2 k-points, and warned that its gap or screening isn't converged. Each relaxed cell was searched for lower electronic states, with an open shell's net spin held. A strained one starts from the unstrained structure and magnetic order, so another form may come lower under strain. Dipoles come from the stress less the perfect supercell's, averaged over the defect's own symmetry. Charged formation energies have Kumagai and Oba's correction, with r²SCAN's static permittivity and its slope in the strain. Their dipoles take the band edge's own slope, in place of the program's estimated offset.", "known_error": "Against measurements, and as a share of their mean size, HSE06 missed the volumes of 12 dopants in Si, Ge, GaAs and diamond by 20% on average, the pressure shifts of 16 levels in Si, Ge, GaAs and InP by 19%, and the traceless dipoles of 6 defects in Si and diamond by 26%, with every clear sign right. Most of those levels' shifts are largely the band's own. No other host was checked, and so no oxide or nitride.", "definitions": "Strain and stress are positive in tension. The conventional cell's a lies along x and its b in the plane of x and y, and tensors are listed as xx, yy, zz, yz, xz and xy. The elastic dipole is minus the formation energy's slope in the strain, with the atoms' chemical potentials fixed. The relaxation volume is that energy's slope in the pressure, where 1 Å³ is 6.24 meV/GPa. It's the crystal's change of volume at a fixed number of sites. An atom's listed neighbours are only its nearest, and may leave out bonds that are over about a tenth longer. A charged defect's values depend on where its electrons go, and have the Fermi level tied to the valence band's top unless they name the conduction band. Where a strain splits either edge, dipoles and slopes take its mean, while the series takes the highest valence state and the lowest conduction one. Under biaxial strain the crystal is a film on the named plane with a free face, and under uniaxial stress a bar along the named direction with free sides, both by linear elasticity. Slopes are for the printed orientation under each equivalent plane or direction. The series takes at each sign the one that lowers the energy most, as if the defect could turn. Each charge is oriented and turned by itself, so the difference of two charges' printed slopes needn't be a level's. The values hold only for the printed form and its copies under the host's symmetry. Any form on an unlike site or along an unlike bond (basal instead of along c, or the reverse) wasn't strained, though it can lie close in energy and have slopes of the other sign.", "notes": [], "host_crystal": {"space_group": "P6_3mc", "a_b_c_Å": {"HSE06": [3.185, 3.185, 5.178], "DD-r²SCAN": [3.171, 3.171, 5.157], "r²SCAN": [3.184, 3.184, 5.184]}, "volume_per_atom_Å3": {"HSE06": 11.37, "DD-r²SCAN": 11.23, "r²SCAN": 11.38}, "bulk_modulus_GPa": {"HSE06": 199, "DD-r²SCAN": 209, "r²SCAN": 196}, "elastic_constants_in_HSE06_GPa": {"C11": 368, "C12": 134, "C13": 96, "C33": 402, "C44": 101, "C66": 117}, "band_gap_eV": {"HSE06": 3.22, "DD-r²SCAN": 3.81, "r²SCAN": 2.37}, "gap_under_pressure_meV_per_GPa": {"HSE06": 38.6, "DD-r²SCAN": 37.6, "r²SCAN": 35.7, "G₀W₀": 46.2}, "dipole_to_add_per_unit_charge_for_the_conduction_band_in_HSE06_eV": [5.9, 5.9, 11.2, 0.0, 0.0, 0.0]}, "states": [{"charge": 1, "net_spin_μB": 1, "structure_in_HSE06": {"point_group_within_0.04_Å": "m", "in_words": "One Ca has 3 N at 2.17 to 2.22 Å, 1 N at 2.52 Å, 1 S at 2.53 Å and 3 Ga at 2.86 to 2.87 Å, and lies 0.61 Å from a site of Ga, which in the perfect crystal has 4 neighbours at a mean 1.95 Å. One S has 3 Ga at 2.23 to 2.24 Å and 1 Ca at 2.53 Å, and lies on a site of N, which in the perfect crystal has 4 neighbours at a mean 1.95 Å. The host's other largest moves are N by 0.48 Å, N by 0.30 Å and N by 0.30 Å. The largest moments, in μB, are 0.65 on N.", "nearest_atoms_Å": ["Ca -0.03 -0.02 -1.26", "S 0.03 0.02 1.26", "N 1.89 -1.03 -1.40", "N 0.05 2.15 -1.40", "N -1.95 -1.12 -1.44", "Ga -1.78 -1.03 2.03", "Ga 1.87 -1.03 2.02", "Ga 0.04 2.13 2.02", "N 0.03 0.02 -3.78", "Ga -1.65 -0.95 -3.43", "Ga 1.75 -0.96 -3.31", "Ga 0.05 1.99 -3.31"]}, "Bader_charges_and_volumes_in_HSE06": "Ca +1.43 e and 11.0 Å³; S -1.12 e and 21.9 Å³; the perfect host's Ga +1.69 e and 9.1 Å³; the perfect host's N -1.69 e and 13.7 Å³", "elastic_dipole_eV": {"HSE06": [32.1, 31.9, 20.7, 0.2, 0.3, 0.2], "DD-r²SCAN": [33.6, 33.2, 21.7, 0.2, 0.3, 0.3], "r²SCAN": [31.2, 31.5, 20.2, 0.3, 0.4, -0.3]}, "relaxation_volume_Å3": {"HSE06": 22.7, "DD-r²SCAN": 22.6, "r²SCAN": 22.6}, "relaxation_volume_with_the_Fermi_level_at_the_conduction_band_Å3": {"HSE06": 28.9, "DD-r²SCAN": 28.6, "r²SCAN": 28.3}, "slopes_of_the_formation_energy": {"meV_per_%_of_biaxial_strain": {"(0 0 1)": {"HSE06": -540, "DD-r²SCAN": -563, "r²SCAN": -532}}, "meV_per_%_of_strain_under_uniaxial_stress": {"[1 0 0], [1 1 0]": {"HSE06": -185, "DD-r²SCAN": -192, "r²SCAN": -178}, "[0 1 0]": {"HSE06": -180, "DD-r²SCAN": -185, "r²SCAN": -184}}}}, {"charge": 0, "net_spin_μB": 0, "structure_in_HSE06": {"point_group_within_0.1_Å": "3m", "in_words": "One Ca has 3 N at 2.19 Å, 1 S at 2.53 Å, 1 N at 2.56 Å and 3 Ga at 2.86 Å, and lies 0.57 Å from a site of Ga, which in the perfect crystal has 4 neighbours at a mean 1.95 Å. One S has 3 Ga at 2.23 Å and 1 Ca at 2.53 Å, and lies on a site of N, which in the perfect crystal has 4 neighbours at a mean 1.95 Å. The host's other largest moves are N by 0.36 Å, N by 0.36 Å and N by 0.36 Å.", "nearest_atoms_Å": ["Ca 0.00 0.00 -1.26", "S 0.00 0.00 1.26", "N 1.89 -1.09 -1.45", "N 0.00 2.18 -1.45", "N -1.89 -1.09 -1.45", "Ga 1.83 -1.06 1.99", "Ga 0.00 2.11 1.99", "Ga -1.83 -1.06 1.99", "N 0.00 0.00 -3.82", "Ga 1.70 -0.98 -3.34", "Ga 0.00 1.96 -3.34", "Ga -1.70 -0.98 -3.34"]}, "Bader_charges_and_volumes_in_HSE06": "Ca +1.43 e and 10.9 Å³; S -1.11 e and 21.8 Å³", "elastic_dipole_eV": {"HSE06": [31.4, 31.4, 20.5, 0.0, 0.0, 0.0], "DD-r²SCAN": [32.7, 32.7, 21.4, 0.0, 0.0, 0.0], "r²SCAN": [31.1, 31.1, 20.1, 0.0, 0.0, 0.0]}, "relaxation_volume_Å3": {"HSE06": 22.3, "DD-r²SCAN": 22.2, "r²SCAN": 22.4}, "slopes_of_the_formation_energy": {"meV_per_%_of_biaxial_strain": {"(0 0 1)": {"HSE06": -530, "DD-r²SCAN": -550, "r²SCAN": -527}}, "meV_per_%_of_strain_under_uniaxial_stress": {"[1 0 0], [1 1 0], [0 1 0]": {"HSE06": -180, "DD-r²SCAN": -185, "r²SCAN": -178}}}}], "levels": [{"transition": "(+1/0)", "above_the_valence_band_eV": {"HSE06": 0.32, "DD-r²SCAN": 0.59, "r²SCAN": 0.02}, "growth_of_its_distance_from_the_valence_band_meV_per_GPa": {"HSE06": -2, "DD-r²SCAN": -3, "r²SCAN": -1}, "growth_of_its_distance_from_the_conduction_band_meV_per_GPa": {"HSE06": 41, "DD-r²SCAN": 40, "r²SCAN": 37}}], "agreement_of_the_methods": "Each of the defect's volumes and slopes has 3 methods. Of the 9 that aren't close to zero, they agree on every sign, and their range is a median 4% of the largest size.", "series_in_HSE06": {"hydrostatic_pressure": {"volume_change_%": [-1.5, 0.0, 1.5], "pressure_GPa": [3.09, 0.0, -2.88], "band_gap_eV": [3.341, 3.225, 3.11], "charge_+1": {"change_in_formation_energy_meV": [427, 0, -418], "the_same_at_the_conduction_band_meV": [543, 0, -533], "mean_distance_from_Ca_to_its_3_nearest_N_Å": [2.178, 2.189, 2.201], "mean_distance_from_S_to_its_3_nearest_Ga_Å": [2.229, 2.239, 2.249]}, "charge_0": {"change_in_formation_energy_meV": [421, 0, -411], "mean_distance_from_Ca_to_its_3_nearest_N_Å": [2.175, 2.186, 2.197], "mean_distance_from_S_to_its_3_nearest_Ga_Å": [2.221, 2.231, 2.241]}, "(+1/0)_above_the_valence_band_eV": [0.31, 0.316, 0.323]}, "biaxial_strain_on_(0 0 1)": {"strain_%": [-2.0, -1.0, 0.0, 1.0, 2.0], "stress_GPa": [-9.77, -4.71, 0.0, 4.37, 8.4], "volume_change_per_unit_strain": 1.52, "band_gap_eV": [3.321, 3.282, 3.225, 3.094, 2.944], "rise_of_the_valence_top_beyond_its_mean_slope_meV": [15, 4, 0, 62, 137], "charge_+1": {"change_in_formation_energy_meV": [1092, 543, 0, -477, -940], "the_same_at_the_conduction_band_meV": [1188, 600, 0, -608, -1221], "mean_distance_from_Ca_to_its_3_nearest_N_Å": [2.153, 2.17, 2.189, 2.208, 2.229], "mean_distance_from_S_to_its_3_nearest_Ga_Å": [2.214, 2.226, 2.239, 2.253, 2.268]}, "charge_0": {"change_in_formation_energy_meV": [1071, 533, 0, -526, -1044], "mean_distance_from_Ca_to_its_3_nearest_N_Å": [2.153, 2.169, 2.186, 2.203, 2.221], "mean_distance_from_S_to_its_3_nearest_Ga_Å": [2.206, 2.218, 2.231, 2.244, 2.259]}, "(+1/0)_above_the_valence_band_eV": [0.296, 0.306, 0.316, 0.268, 0.213]}, "uniaxial_stress_along_[1 0 0]_unless_another_is_named": {"strain_%": [-1.0, 0.0, 1.0], "stress_GPa": [-3.15, 0.0, 3.02], "volume_change_per_unit_strain": 0.52, "band_gap_eV": [3.206, 3.225, 3.166], "rise_of_the_valence_top_beyond_its_mean_slope_meV": [39, 0, 36], "charge_+1": {"direction": ["[0 1 0]", null, "[1 0 0]"], "change_in_formation_energy_meV": [214, 0, -155], "the_same_at_the_conduction_band_meV": [195, 0, -214], "mean_distance_from_Ca_to_its_3_nearest_N_Å": [2.183, 2.189, 2.196], "mean_distance_from_S_to_its_3_nearest_Ga_Å": [2.235, 2.239, 2.244]}, "charge_0": {"change_in_formation_energy_meV": [176, 0, -183], "mean_distance_from_Ca_to_its_3_nearest_N_Å": [2.18, 2.186, 2.192], "mean_distance_from_S_to_its_3_nearest_Ga_Å": [2.227, 2.231, 2.235]}, "(+1/0)_above_the_valence_band_eV": [0.279, 0.316, 0.288]}}, "run_times": ["HSE06 relaxation and search for lower states of the perfect supercell, in the DFT code (300 atoms): 44 s on one H100.", "HSE06 relaxation and search for lower states, in the DFT code, 2 runs (300 atoms): 48 to 50 s each on one H100.", "HSE06 relaxations and searches for lower states under strain of the perfect supercell, in the DFT code, 4 runs (300 atoms): 83 to 145 s each on one H200.", "HSE06 relaxations and searches for lower states under strain, in the DFT code, 2 runs (300 atoms): 367 to 372 s each on one H100.", "DD-r²SCAN relaxation and search for lower states of the perfect supercell, in the DFT code (300 atoms): 58 s on one H200.", "DD-r²SCAN relaxation and search for lower states, in the DFT code, 2 runs (300 atoms): 69 s each on one H100.", "r²SCAN relaxation and search for lower states of the perfect supercell, in the DFT code (300 atoms): 103 s on 32 vCPUs (AMD EPYC).", "r²SCAN relaxation and search for lower states, in the DFT code, 2 runs (300 atoms): 166 to 578 s each on 32 vCPUs (AMD EPYC 9755)."]}